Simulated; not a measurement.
{"formula": "Cs2LiCrH6", "space_group": "P-3m1", "property": "altermagnetism and spin splitting", "method": {"name": "r²SCAN", "program": "dft", "known_error": "Its classing of a given order agreed with a second analysis for all 137 antiferromagnets in our tests, so it is as sure as the calculated order and structure."}, "notes": ["These values belong to the calculated collinear order, which may well not be the real one, and another order would have others.", "The remaining notes are on the crystal's structure and ground state.", "r²SCAN can choose the wrong magnetic order, or give one to a crystal that really has none."], "caution": "The crystal's structure or ground state is in some doubt; see the notes after the results.", "structure": {"cell": {"a": 6.257, "c": 5.012}, "sites": [["Cs", "2d", "1/3", "2/3", 0.2352], ["Li", "1a", 0, 0, 0], ["Cr", "1b", 0, 0, 0.5], ["H", "6i", 0.1274, 0.8726, 0.7139]], "relaxed_in": "r²SCAN", "starting_structure": "a guess, made by putting other elements into another crystal's structure, and relaxing or resizing it with learned potentials"}, "values": {"is_altermagnet": false, "largest_spin_moment_within_a_sphere_μB": 2.15}, "ground_state": {"method": "r²SCAN", "program": "dft", "energy_above_hull_meV_per_atom": 0, "magnetic_order": "antiferromagnetic"}, "notes_on_the_results": {"notes": ["In the calculated order, spins are opposed in all of the Cr–Cr pairs at 5.01 Å and in 2/3 at 6.26 Å. The real crystal's pattern can be another.", "It isn't an altermagnet, since a translation takes one spin's atoms to the other's, which makes the two spins' bands the same at every k-point. None of the orders that were searched is one.", "The remaining notes are on the crystal's structure and ground state.", "Without a U, the gap in r²SCAN of a compound with moments on an open d shell can be several times too narrow."]}}